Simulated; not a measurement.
{"material": "R-3m GeSb₂Te₄(0001) on P-3m1 HfSe₂(0001)", "family": "junctions of semiconductors and insulators", "design": {"substrate": "HfSe2", "film": "GeSb2Te4", "fit": 1}, "method": "One abrupt interface between two stoichiometric slabs in vacuum, at 0 K, with the film strained to the substrate. Indices are on the axes of each space group's standard setting. Each crystal was relaxed beforehand in r²SCAN+rVV10 in VASP. The learned potential PET-MAD ranked its faces and endings, and with D3 chose the arrangement, and but for magnetic metals and some other magnets set the film's thinning and inner displacements and each slab's far face, which DFT holds as they are. r²SCAN+rVV10 in our DFT code (PAW, 480 eV, dipole correction) relaxed up to 6 Å on each side of the interface, and the same atoms of each slab alone, for up to three pairs of endings. The values are those of the pair with the highest work of separation less the cost of its two cuts, which is the potential's less what the bare slabs gain in DFT. Band edges are those of the unstrained bulk crystals in HSE06, plus any spin–orbit shift, lined up by the atoms' potentials in each slab's middle, and followed to the interface along any field there. The spin–orbit shifts of GeSb₂Te₄ are HSE06's own, on that build. They're how far the whole zone's edges move, against the mean potential, when the coupling is turned on. The spin–orbit shifts of HfSe₂ are from r²SCAN in VASP.", "check_against_measurements": {"summary": "The valence offsets were compared with published measurements on 103 pairs, whatever face was measured, and the conduction offsets on 40, many of them derived from measured gaps. They were 0.91 and 0.93 eV off (root mean square). Half of the valence offsets were within 0.38 eV, but 19 missed by over 1 eV, and the worst by 3.9 eV. Sorted afterwards, those with a face that is said to be made neutral by a partly filled plane, or with a warning of a field, did no better than predicting no change, and those with a gap of over 6 eV were about 1.2 eV off. The work and the dipole are unchecked. About a fifth of the library was added after this comparison: most of its magnets, ordered alloys and semimetals, every crystal of over 24 atoms, and those with Pr, Nd or a noble gas.", "properties": {"valence offset": {"bar": "missed, with a mean error in a change of 0.92 eV, against a bar of 0.35 and 1.76 for predicting no change", "least_change_taken_as_resolved": "0.95 eV"}, "conduction offset": {"bar": "missed, with a mean error in a change of 0.70 eV, against a bar of 0.35 and 1.42 for predicting no change", "least_change_taken_as_resolved": "0.95 eV"}}}, "known_limit": "Our DFT code often warns that a k-mesh, which is shifted off Γ, lacks the crystal's symmetry. For 107 bulk crystals with that warning, the HSE06 gaps were within 0.1 eV of VASP's. Its effect on the slabs is untested.", "warnings": ["GeSb₂Te₄ is a small ordered cell, which stands for a crystal whose mixed atoms are usually disordered. Its gap and band edges may differ from a random one's by a few tenths of an eV.", "Nothing tests how far the two crystals would react in time, or whether this interface could be grown. Other faces, endings or oxygen contents can give very different values."], "caution": "Some of these results are doubtful; see the notes after them.", "substrate": {"formula": "HfSe2", "space_group": "P-3m1", "lattice_lengths_A": [3.755, 3.755, 6.19], "face": "(0001)", "cells_in_the_ending": 1, "outer_planes_before_relaxing": "Se, Hf at 1.6 Å", "on_the_relaxed_bare_face": "each element's outermost atom lies at a depth of 0.0 Å for Se and 1.6 Å for Hf", "hse06_gap_eV": 1.0, "r2scan_rvv10_gap_without_spin_orbit_coupling_eV": 0.78, "spin_orbit_coupling_included": true, "bare_ionisation_energy_eV": 5.87, "bare_electron_affinity_eV": 4.87}, "film": {"formula": "GeSb2Te4", "space_group": "R-3m", "lattice_lengths_A": [4.26, 4.26, 41.25], "face": "(0001)", "cells_in_the_ending": 1, "outer_planes_before_relaxing": "Te, Sb at 1.7 Å", "on_the_relaxed_bare_face": "each element's outermost atom lies at a depth of 0.0 Å for Te, 1.7 Å for Sb and 5.3 Å for Ge", "note": "The lattice lengths are the unstrained crystal's, and the bare levels the strained film's.", "hse06_gap_eV": 0.12, "r2scan_rvv10_gap_without_spin_orbit_coupling_eV": 0.31, "spin_orbit_coupling_included": true, "bare_ionisation_energy_eV": 4.64, "bare_electron_affinity_eV": 4.52}, "fit": "3 cells of GeSb₂Te₄(0001) on 4 of HfSe₂(0001), with [1-100] along [11-20], in 48.8 Å² and 90 atoms; the film is strained by +1.8% and +1.8% in the plane and −2.0% along its normal", "values": {"valence_offset_eV": 1.0, "conduction_offset_eV": 0.12, "work_of_separation_J_per_m2": 0.25, "shortest_distance_across_A": 3.66, "interface_dipole_eV": -0.22, "alignment": "between types I and II, as the two conduction edges are nearly level"}, "standard_errors": {"valence_offset_eV": 0.2, "conduction_offset_eV": 0.2, "interface_dipole_eV": 0.2}, "definitions": {"valence_offset_eV": "The film's valence edge less the substrate's.", "conduction_offset_eV": "The film's conduction edge less the substrate's.", "work_of_separation_J_per_m2": "The energy to part the interface into two relaxed slabs, with the film still strained.", "shortest_distance_across_A": "The shortest distance between an atom of the substrate and one of the film.", "interface_dipole_eV": "How far joining raises the film's levels against the substrate's, from where a common vacuum level puts them.", "standard_errors": "Rough allowances for tied endings, a field in a slab, charge in r²SCAN's bands or a semimetal's gap on the k-mesh. They aren't statistical, and leave out the method's own error."}, "search": ["the learned potential PET-MAD, with D3's dispersion, relaxed 32 placings, and has a work of separation of 0.25 J/m² for this one", "HfSe₂ ends, before relaxing and in one cell of its face, in Se, Hf at 1.6 Å", "GeSb₂Te₄ ends, before relaxing and in one cell of its face, in Te, Sb at 1.7 Å"], "other_endings": [], "bonding": "shortest distance across 3.66 Å (Te–Se, the film's atom first); contacts within 1.17 times their covalent radii and 0.7 Å of both atoms' shortest: none", "structure": {"cell_A": [[7.51, 0.0, 0.0], [-3.755, 6.503, 0.0], [0.0, 0.0, 64.0]], "symbols": "Se Hf Se Se Hf Se Se Hf Se Se Hf Se Se Hf Se Se Hf Se Se Hf Se Se Hf Se Se Hf Se Se Hf Se Se Hf Se Se Hf Se Se Hf Se Se Hf Se Se Hf Se Se Hf Se Te Sb Te Ge Te Sb Te Te Sb Te Ge Te Sb Te Te Sb Te Ge Te Sb Te Te Sb Te Ge Te Sb Te Te Sb Te Ge Te Sb Te Te Sb Te Ge Te Sb Te", "substrate_atoms": 48, "positions_from_the_learned_potential_A": [[1.87, 1.08, 7.39], [3.75, 6.5, 8.94], [-0.0, 2.17, 10.5], [1.88, 1.08, 13.6], [0.0, 0.0, 15.16], [-0.0, 2.17, 16.71], [1.88, 1.08, 19.79], [0.0, 0.0, 21.35], [-0.0, 2.17, 22.9], [1.88, 1.09, 26.01], [-3.74, 6.5, 27.55], [0.0, 2.17, 29.12], [-0.0, 4.33, 7.39], [5.63, 3.25, 8.94], [-1.88, 5.42, 10.5], [-0.0, 4.34, 13.6], [-1.88, 3.25, 15.16], [-1.88, 5.42, 16.71], [-0.0, 4.34, 19.79], [-1.88, 3.25, 21.35], [-1.88, 5.42, 22.9], [0.01, 4.34, 26.0], [-1.87, 3.25, 27.55], [-1.86, 5.42, 29.1], [5.63, 1.08, 7.39], [-0.0, 6.5, 8.94], [3.75, 2.17, 10.5], [5.63, 1.08, 13.6], [3.75, 0.0, 15.16], [3.75, 2.17, 16.71], [5.63, 1.08, 19.79], [3.75, 0.0, 21.35], [3.75, 2.17, 22.9], [5.64, 1.09, 26.0], [3.77, 0.01, 27.55], [3.75, 2.18, 29.09], [3.75, 4.33, 7.39], [1.87, 3.25, 8.94], [1.88, 5.42, 10.5], [3.75, 4.34, 13.6], [1.88, 3.25, 15.16], [1.88, 5.42, 16.71], [3.75, 4.34, 19.79], [1.88, 3.25, 21.35], [1.88, 5.42, 22.9], [3.76, 4.34, 26.01], [1.87, 3.26, 27.55], [1.89, 5.43, 29.12], [2.15, 5.91, 56.61], [4.65, 1.58, 54.95], [-0.35, 1.57, 52.97], [2.14, 5.91, 51.34], [4.65, 1.57, 49.67], [-0.36, 5.91, 47.7], [2.15, 5.91, 46.03], [4.65, 1.57, 43.16], [-0.36, 1.57, 41.5], [2.15, 5.91, 39.53], [4.65, 1.58, 37.86], [-0.37, 5.91, 36.25], [2.15, 5.91, 34.25], [4.68, 1.55, 32.59], [2.15, 1.57, 56.61], [0.89, 3.75, 54.95], [3.4, 3.74, 52.97], [2.14, 1.58, 51.34], [0.9, 3.74, 49.67], [-0.36, 1.58, 47.7], [2.15, 1.57, 46.03], [0.89, 3.74, 43.16], [3.39, 3.74, 41.5], [2.15, 1.57, 39.53], [0.89, 3.74, 37.86], [-0.35, 1.58, 36.25], [2.14, 1.58, 34.24], [0.9, 3.76, 32.57], [-1.61, 3.74, 56.61], [-2.86, 5.91, 54.95], [-0.35, 5.91, 52.97], [-1.61, 3.74, 51.34], [-2.86, 5.91, 49.67], [3.4, 3.74, 47.7], [-1.6, 3.74, 46.03], [-2.86, 5.91, 43.16], [-0.36, 5.91, 41.5], [-1.61, 3.74, 39.53], [-2.86, 5.91, 37.86], [3.4, 3.73, 36.25], [-1.6, 3.74, 34.24], [-2.89, 5.92, 32.59]], "relaxed_positions_A": [[1.87, 1.08, 7.39], [3.75, 6.5, 8.94], [-0.0, 2.17, 10.5], [1.88, 1.08, 13.6], [0.0, 0.0, 15.16], [0.0, 2.17, 16.71], [1.88, 1.08, 19.79], [0.0, 0.0, 21.35], [0.0, 2.17, 22.9], [1.88, 1.09, 26.0], [-3.75, 6.51, 27.55], [0.0, 2.17, 29.12], [-0.0, 4.33, 7.39], [5.63, 3.25, 8.94], [-1.88, 5.42, 10.5], [0.0, 4.34, 13.6], [-1.88, 3.25, 15.16], [-1.88, 5.42, 16.71], [0.0, 4.34, 19.79], [-1.88, 3.25, 21.35], [-1.88, 5.42, 22.9], [0.01, 4.34, 25.99], [-1.87, 3.25, 27.55], [-1.86, 5.42, 29.1], [5.63, 1.08, 7.39], [-0.0, 6.5, 8.94], [3.75, 2.17, 10.5], [5.63, 1.08, 13.6], [3.75, 0.0, 15.16], [3.75, 2.17, 16.71], [5.63, 1.08, 19.79], [3.75, 0.0, 21.35], [3.75, 2.17, 22.9], [5.64, 1.09, 25.99], [3.76, 0.01, 27.55], [3.75, 2.18, 29.1], [3.75, 4.33, 7.39], [1.87, 3.25, 8.94], [1.88, 5.42, 10.5], [3.75, 4.34, 13.6], [1.88, 3.25, 15.16], [1.88, 5.42, 16.71], [3.75, 4.34, 19.79], [1.88, 3.25, 21.35], [1.88, 5.42, 22.9], [3.76, 4.34, 26.0], [1.88, 3.26, 27.55], [1.88, 5.43, 29.12], [2.15, 5.91, 56.63], [4.65, 1.58, 54.97], [-0.36, 1.57, 52.99], [2.14, 5.91, 51.36], [4.65, 1.57, 49.69], [-0.36, 5.91, 47.72], [2.15, 5.91, 46.05], [4.65, 1.57, 43.19], [-0.36, 1.57, 41.52], [2.15, 5.91, 39.55], [4.65, 1.58, 37.89], [-0.37, 5.91, 36.24], [2.14, 5.91, 34.26], [4.68, 1.55, 32.59], [2.15, 1.57, 56.63], [0.89, 3.75, 54.97], [3.4, 3.74, 52.99], [2.14, 1.58, 51.36], [0.9, 3.74, 49.69], [-0.36, 1.58, 47.72], [2.15, 1.57, 46.05], [0.89, 3.74, 43.19], [3.39, 3.74, 41.52], [2.15, 1.57, 39.55], [0.89, 3.74, 37.89], [-0.35, 1.58, 36.23], [2.14, 1.58, 34.25], [0.9, 3.76, 32.58], [-1.61, 3.74, 56.63], [-2.86, 5.91, 54.97], [-0.36, 5.91, 52.99], [-1.61, 3.74, 51.36], [-2.86, 5.91, 49.69], [3.4, 3.74, 47.72], [-1.61, 3.74, 46.05], [-2.86, 5.91, 43.19], [-0.36, 5.91, 41.52], [-1.61, 3.74, 39.55], [-2.86, 5.91, 37.89], [3.41, 3.73, 36.24], [-1.61, 3.74, 34.25], [-2.89, 5.92, 32.59]], "largest_force_eV_per_A": 0.013}, "notes_on_the_results": {"warnings": ["Spin–orbit coupling may close or invert GeSb₂Te₄'s gap, so its edges may be out by a few tenths of an eV.", "In r²SCAN's narrower gaps the two crystals' bands overlap, so charge that passes between them may make the offsets too small.", "The comparison with measurements had no search of the whole zone, and took every spin–orbit shift from r²SCAN, so it doesn't test how the edges of GeSb₂Te₄ are found here."]}, "run_times": ["structure search with the learned potential PET-MAD and D3 (90 atoms): 103 s on 16 vCPUs (AMD EPYC).", "r²SCAN+rVV10 potentials and edges of a bulk crystal in our DFT code, 2 runs (3 to 7 atoms): 3 to 18 s each on 16 vCPUs (AMD EPYC, Intel Xeon).", "HSE06 band edges of a bulk crystal in our DFT code, 2 runs (3 to 7 atoms): 6 to 31 s each on 16 vCPUs (AMD EPYC).", "r²SCAN+rVV10 relaxation of a slab in our DFT code, 3 runs (42 to 90 atoms): 45 to 641 s each on 16 vCPUs (AMD EPYC).", "r²SCAN+rVV10 single point of a slab in our DFT code, 3 runs (42 to 90 atoms): 35 to 241 s each on 16 vCPUs (AMD EPYC).", "HSE06 band edges of HfSe₂, at listed points and over the zone, in our DFT code (3 atoms): 7 s on 16 vCPUs (AMD EPYC).", "HSE06 band edges of GeSb₂Te₄, at listed points and over the zone, in our DFT code (7 atoms): 35 s on 16 vCPUs (Intel Xeon).", "HSE06 band edges of GeSb₂Te₄ over the zone, without and with spin–orbit coupling, each started from r²SCAN, in our DFT code (7 atoms): 131 s on 16 vCPUs (Intel Xeon)."]}